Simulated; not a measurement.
{"film": "amorphous In–Ga oxide (In:Ga = 1:5)", "defect": "an added N₂ molecule", "series": "N₂ molecules in amorphous In–Ga oxide (In:Ga = 1:5), from site to site", "method": "Plane-wave PAW DFT in our DFT code, at the one k-point (¼, ¼, ¼) and at the film's own fixed lattice. r²SCAN found the structures, with the middle of a smooth cutoff at 330 eV in the searches and then at 540 eV. HSE06, DD-PBE0 and HISS are single points at those structures, at 510 eV. DD-PBE0 has 1/ε∞ = 0.298 of exact exchange, by the film's calculated ε∞, and HISS is a double range-separated hybrid. An even number of electrons was relaxed without spin, and then tested for a lower magnetic state in r²SCAN, but not in the hybrids. \"HSE06, relaxed\" is no single point, but has each structure converged again in HSE06. At each charge DFT relaxed starting structures about the site. Where a first round of those gave a form of the wanted sort, with an even number of electrons, a learned potential proposed more. The lowest form of that sort was taken, which needn't be the lowest in the cell. Where hops were searched, it then settled, step by step, into any lower minimum that it reaches with its charge kept, either over less than 0.2 eV or, if that minimum is no hop away, by a way no higher than its lowest hop. The film wasn't annealed about it. Only whole, neutral N₂ was searched. The first starts lay within about 3.5 Å of the chosen O, and were followed wherever they relaxed to. No dispersion correction was added, which would lower a molecule's energy in the film. Its turning and rattling are treated as harmonic vibrations, which is crude in a wide void. A hop moves the defect by over 1.5 Å, or changes which anions are bonded to each other. It keeps its charge all the way, and in r²SCAN has a barrier back of at least 0.15 eV. Ways on which the charge leaves for a band weren't aimed at, and don't count. A hop may only cross the void that it's in, and leaving that can take several times as much, so the lowest doesn't show how mobile it is. It starts beside its cell's widest void, so the barriers to leaving that are probably higher than those between narrower places. A hop's barrier is r²SCAN's highest saddle over the start, with no zero-point energy or correction for images. Where it has several, those within 0.1 eV of that one were tested too, and some lower ones, as where its prefactor is large. Its rate adds the waiting time over any of them that lengthens the wait by a quarter or more in some method. An untested one may still be the slowest. A rate is along that one way, and counts no time in any minimum but the start. A hop's end may fall further. A single hop may be undone, so these aren't the activation energies of diffusion. Climbing-image nudged elastic bands (NEBs) ran towards the likeliest neighbouring minima. A saddle was sought at each hump, and any that converged was relaxed down both sides, until saddles, or NEBs with no hump, joined the two ends, or a few rounds had run. The lowest hops found are given, with each sort of end in turn. Rates are from harmonic transition-state theory with quantum modes and no thermal expansion, times Skodje and Truhlar's tunnelling factor for a parabolic barrier. A prefactor is one saddle's rate divided by exp(−barrier/kT), so it includes the zero-point energy, which the barrier leaves out. Every method's rate has r²SCAN's prefactor, in which any other mode within 15 cm⁻¹ of zero counts as 15. The modes are the whole cell's, at the lower cutoff. Structures and charges are r²SCAN's. A way that was still unjoined after a few rounds of NEBs was dropped, unless those put it under every joined hop, in which case more were run. In, Ga and Zn count as bonded to O, F or N within 2.65, 2.35 and 2.5 Å, and to Cl within 0.35 more. Two anions are bonded within 2.1 Å, or 2.3 with Cl. A metal's count of O leaves out an added O₂. Its bond to O is broken or made if it passes that length by 0.15 Å on both sides.", "film's_making": "The film is modelled by 8 cubic, periodic and stoichiometric cells of 180 atoms, with no surface and no hydrogen of their own. A learned potential cooled each from a melt, at 10 K/ps from 1,900 to 700 K, at no pressure. r²SCAN relaxed the cells to zero pressure, though a cube keeps a shear stress of about 1 GPa, and aged them: it put a vacancy (neutral, and +2) or a proton at each O, or a hydride beside each metal atom, relaxed, undid that and relaxed again, and kept any form that was over 0.04 eV lower with no O–O or metal–metal bond. A wider search can still find lower ones. A sputtered or ALD film isn't made so, and its structure may differ.", "known_errors": "At 14 sites of seven such defects in two compositions, r²SCAN's search was repeated with about twice the starts and paths. Two, of F and Cl in an O's place, found lower starts and hadn't ended. Of the others' 14 lowest barriers, eight stayed within 0.05 eV, and six fell, by 3 to 23%, so a lower hop is often missed. Converged again in cells four times as large, in r²SCAN at the lower cutoff, 13 barriers moved by 0.06 eV (root mean square; 4% of their mean), and one of them by about 20%. Another, which moves 26 atoms, didn't converge there. At the same structures, 94 r²SCAN barriers, none of them O₂'s, differed in VASP by 0.05 eV (root mean square; 4% of their mean), and the oxide ion's by 9%. Against the RPA at the same structures, 131 barriers of F, Cl, N₂ and the oxide ion differed by 8% in r²SCAN, 4% in HSE06, 5% in DD-PBE0 and 14% in HISS (root mean squares, over their mean of 1.3 eV). These defects' prefactors weren't tested, and nor was the harmonic approximation.", "lab_check": "We know of no measured barrier or rate that is surely this defect's, so these values are unchecked.", "cell": {"atoms": "In12 Ga60 O108", "side_Å": 12.98, "film's_density_g/cm³": 5.5}, "site": "cell 2, site 86, an O that was chosen beside its cell's widest void", "charges": [{"charge": "0", "start": {"it_is": "an N₂ molecule", "bonds": ["N–N at 1.093 Å"], "its_anions": [{"atom": "N", "its_metals_(and_how_many_O_each_has)": "none", "Bader_charge_e": -0.08}, {"atom": "N", "its_metals_(and_how_many_O_each_has)": "none", "Bader_charge_e": 0.01}]}, "search": "12 relaxations at neighbouring places, 15 NEBs and 7 saddles, some of which may be the same", "hops": [{"hop": "N₂ moves to another place", "its_move_Å": 4.44, "saddles_on_the_way": 1, "film's_change": {"furthest_move": "N by 4.77 Å", "move_over_0.5_Å": "2 N and 2 O"}, "saddle": {"its_unstable_mode_moves_most": "N", "bonds": ["N–N at 1.106 Å"], "its_anions": [{"atom": "N", "its_metals_(and_how_many_O_each_has)": "none", "Bader_charge_e": -0.06}, {"atom": "N", "its_metals_(and_how_many_O_each_has)": "none", "Bader_charge_e": -0.12}], "atoms_within_3.5_Å_of_the_moving_N_xyz": "N 0.00 0.00 0.00; N -0.13 0.36 -1.04; O 0.16 1.74 1.48; Ga -1.59 -1.58 -0.96; O -1.02 -2.09 0.77; Ga 1.80 1.58 0.64; O 2.16 0.78 -1.13; O -2.56 -0.32 0.29; O 0.21 -2.05 -1.81; Ga 1.71 -0.98 -1.96; Ga -1.97 -0.86 2.02; O -1.73 2.07 -1.33; Ga -2.89 1.44 0.00; O -2.38 -0.56 -2.42; In -0.57 3.42 -0.07; O 2.95 0.72 1.70", "imaginary_wavenumber_cm⁻¹": 117}, "end": {"it_is": "an N₂ molecule", "bonds": ["N–N at 1.098 Å"], "its_anions": [{"atom": "N", "its_metals_(and_how_many_O_each_has)": "Ga at 2.22 Å (5 O)", "Bader_charge_e": -0.17}, {"atom": "N", "its_metals_(and_how_many_O_each_has)": "none", "Bader_charge_e": -0.01}]}, "end_over_the_start_eV": {"r²SCAN": 2.39, "HSE06": 2.49, "DD-PBE0": 2.5, "HISS": 2.55}, "barrier_eV": {"r²SCAN": 3.2, "HSE06": 3.29, "DD-PBE0": 3.28, "HISS": 3.3, "HSE06, relaxed": 3.28}, "barrier's_range_across_methods": {"eV": 0.1, "percent_of_their_mean": 3}, "zero-point_change_eV": 0.05, "rates": {"100 °C": {"prefactor_THz": 0.3, "log10_of_the_rate_per_second": {"r²SCAN": -31.8, "HSE06": -32.9, "DD-PBE0": -32.9, "HISS": -33.1, "HSE06, relaxed": -32.8}, "range_in_decades": 1.3}, "250 °C": {"prefactor_THz": 0.36, "log10_of_the_rate_per_second": {"r²SCAN": -19.3, "HSE06": -20.1, "DD-PBE0": -20.1, "HISS": -20.2, "HSE06, relaxed": -20.0}, "range_in_decades": 0.9}, "400 °C": {"prefactor_THz": 0.39, "log10_of_the_rate_per_second": {"r²SCAN": -12.4, "HSE06": -13.0, "DD-PBE0": -13.0, "HISS": -13.1, "HSE06, relaxed": -12.9}, "range_in_decades": 0.7}}, "notes": ["At the end, relaxing in HSE06 led to another structure, with a move of 1.5 Å, so that has no value."]}], "barriers_of_the_other_hops_that_were_found,_in_r²SCAN_at_the_lower_cutoff_eV": [3.7, 4.11]}], "note_on_the_runs": "A run of rough relaxations has up to four, with the time of all and the steps of the longest.", "run_times": ["rough r²SCAN relaxations of a search, in our DFT code, 3 runs (182 atoms): 1,269 to 1,947 s each on 4 vCPUs (Intel Xeon).", "rough r²SCAN bands, with their saddles and descents, in our DFT code, 15 runs (182 atoms): 202 to 10,763 s each on 4 vCPUs (AMD EPYC, AMD EPYC 9755, Intel Xeon).", "r²SCAN saddle search and single point, in our DFT code (182 atoms): 347 s on 8 vCPUs (AMD EPYC).", "single points in HSE06, DD-PBE0, HISS, with the search for lower states, in our DFT code, 2 runs (182 atoms): 40 s each on one H100.", "HSE06 saddle search and single point, in our DFT code (182 atoms): 36 s on one H100.", "r²SCAN relaxation and single point, in our DFT code (182 atoms): 327 s on 8 vCPUs (AMD EPYC).", "HSE06 relaxation and single point, in our DFT code (182 atoms): 29 s on one H100.", "the whole cell's rough r²SCAN force constants, by finite differences, in our DFT code, 2 runs (182 atoms): 239 to 266 s each on one H100."]}